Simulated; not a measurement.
{"series": "Adsorption of aldehydes and ketones on amorphous SiO₂ with 4.1 F per nm²", "what_changes": "the groups on the carbonyl", "about": "These values are gathered from the members' own records, and the series may have further members that aren't given here. A pair of members is compared in the methods that have both. The methods disagree on it if two put it in opposite orders, each by more than any stated margin, and it's otherwise too close to tell if one is within that margin. Signs are counted likewise. A percentage is null where the mean size is within the margin. Agreement between methods doesn't show that they're right.", "quantities": [{"quantity": "adsorption energy, in eV", "methods_and_checks": ["Plane-wave PAW DFT, with one adsorbate in a periodic slab's cell. A learned potential proposed the poses, r²SCAN+rVV10 relaxed the best, and the other functionals took its lowest structure, which they relaxed again on metals and left as it was elsewhere, so another form may be lower in them. Each value is for the lowest structure found in which the adsorbate stays whole, counted from the clean slab and the free adsorbate, and is negative for binding. A member that reacted in every start, or in effect in its lowest structure, is missing. Reactions weren't searched for and no barrier was calculated, so a member with no remark on a lower product may be only metastable too. Members can also differ in their cell, as each one's coverage shows, and unlike surfaces in their slab's thickness and in how fully they're ended."], "members": [{"member": "MeCHO", "note": "0.7 per nm²; no bond to the surface, reaching below the outermost atoms; counted from a metastable form of the clean slab; the search also met a lower product of a reaction, at -1.12 eV in r²SCAN+rVV10; its class is unchecked against measurements", "r²SCAN+rVV10": -0.55, "rev-vdW-DF2": -0.42, "RPBE-D3": -0.33, "HSE06-D3": -0.48, "ωB97M-V": -0.59}, {"member": "acetone", "note": "0.7 per nm²; no bond to the surface, reaching below the outermost atoms; counted from a metastable form of the clean slab; the search also met a lower product of a reaction, at -1.00 eV in r²SCAN+rVV10; its class is unchecked against measurements", "r²SCAN+rVV10": -0.67, "rev-vdW-DF2": -0.54, "RPBE-D3": -0.46, "HSE06-D3": -0.63, "ωB97M-V": -0.72}, {"member": "butanal", "note": "0.7 per nm²; no bond to the surface, reaching below the outermost atoms; counted from a metastable form of the clean slab; the search also met a lower product of a reaction, at -1.17 eV in r²SCAN+rVV10; its class is unchecked against measurements", "r²SCAN+rVV10": -0.68, "rev-vdW-DF2": -0.58, "RPBE-D3": -0.51, "HSE06-D3": -0.67, "ωB97M-V": -0.74}, {"member": "benzaldehyde", "note": "0.7 per nm²; no bond to the surface, reaching below the outermost atoms; counted from a metastable form of the clean slab; its class is unchecked against measurements", "r²SCAN+rVV10": -0.82, "rev-vdW-DF2": -0.67, "RPBE-D3": -0.6, "HSE06-D3": -0.83, "ωB97M-V": -0.88}], "agreement": {"margin": 0.05, "all methods": {"on_each_member's_sign": {"agree": 4, "disagree": 0}, "on_each_pair's_order": {"agree": 5, "disagree": 0, "too_close_to_tell": 1}}, "rev-vdW-DF2 against r²SCAN+rVV10": {"on_each_member's_sign": {"agree": 4, "disagree": 0}, "on_each_pair's_order": {"agree": 5, "disagree": 0, "too_close_to_tell": 1}, "mean_difference": 0.128, "mean_absolute_difference_as_percent_of_the_mean_size": 18.8, "mean_absolute_difference_in_changes_between_members_as_percent_of_their_mean_size": 18.3}, "RPBE-D3 against r²SCAN+rVV10": {"on_each_member's_sign": {"agree": 4, "disagree": 0}, "on_each_pair's_order": {"agree": 5, "disagree": 0, "too_close_to_tell": 1}, "mean_difference": 0.205, "mean_absolute_difference_as_percent_of_the_mean_size": 30.1, "mean_absolute_difference_in_changes_between_members_as_percent_of_their_mean_size": 19.5}, "HSE06-D3 against r²SCAN+rVV10": {"on_each_member's_sign": {"agree": 4, "disagree": 0}, "on_each_pair's_order": {"agree": 5, "disagree": 0, "too_close_to_tell": 1}, "mean_difference": 0.0275, "mean_absolute_difference_as_percent_of_the_mean_size": 4.8, "mean_absolute_difference_in_changes_between_members_as_percent_of_their_mean_size": 32.9}, "ωB97M-V against r²SCAN+rVV10": {"on_each_member's_sign": {"agree": 4, "disagree": 0}, "on_each_pair's_order": {"agree": 5, "disagree": 0, "too_close_to_tell": 1}, "mean_difference": -0.0525, "mean_absolute_difference_as_percent_of_the_mean_size": 7.7, "mean_absolute_difference_in_changes_between_members_as_percent_of_their_mean_size": 8.5}}}]}